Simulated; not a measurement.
{"formula": "Mg2Rh5B3", "space_group": "P4/mbm", "property": "orbital make-up of the electronic states", "method": {"name": "r²SCAN, with Löwdin's projections of the states", "program": "our DFT code", "known_error": "In our tests on 61 crystals, our DFT code and VASP agreed within 0.05 eV on a centre and 1 point on a share nine times in ten, but another choice of orbitals often changes a share by 10 to 60% of itself, and typically moves a centre by 0.1 eV, or by 0.3 for an early metal's d and 0.7 for a metal's p."}, "notes": ["Our DFT code projects the states on free atoms' orbitals, made orthogonal by Löwdin's method, and our own script averages over energy, so counts and shares are approximate.", "A shell's centre is the mean energy of the middle 80% of its filled states, over all its element's atoms, and its marks are the means around their 10% and 90% points. Its count includes its share of the bonds, so a formally empty shell has one too.", "Energies are from the Fermi level, and states are counted down to −12 eV, or −17 for B 2p. A shell may have gaps between its marks, so its centre is a mean and needn't be a level. Weight in a distant band can pull a mark far out, and the centre too.", "Densities of states are of both spins, and are converged to about 5%, except beside narrow peaks and in dips. Those at the Fermi level are averaged over about 0.1 eV, so beside a steep edge they take in its tail.", "The rest of the states lies in shells that aren't named, such as most elements' outer s, or in no orbital, as between the atoms. Most metals' empty p shells aren't projected on, so their neighbours' counts and shares take in part of that weight."], "values": {"filled_shells": {"Rh 4d": {"electrons_per_atom": 8.3, "centre_eV": -3.08, "lower_mark_eV": -5.9, "upper_mark_eV": -1.0}, "B 2p": {"electrons_per_atom": 2.5, "centre_eV": -4.46, "lower_mark_eV": -6.7, "upper_mark_eV": -1.3}}, "states_at_the_fermi_level_per_eV_per_atom": 0.26, "mean_states_per_eV_per_atom_in_ranges_from_the_fermi_level": {"−1.5 to 0 eV": 0.63, "−0.3 to 0 eV": 0.28, "0 to 0.3 eV": 0.19, "0 to 1.5 eV": 0.27}, "shares_at_the_fermi_level_percent": {"Rh 4d": 62, "B 2p": 21, "the rest": 18}, "states_at_the_fermi_level_per_eV_per_atom_of_its_element": {"Rh 4d": 0.32, "B 2p": 0.18}}, "structure": {"cell": {"a": 9.062, "c": 2.836}, "sites": [["Mg", "4g", 0.174, 0.674, 0], ["Rh", "2c", 0, 0.5, 0.5], ["Rh", "8j", 0.07, 0.2011, 0.5], ["B", "2a", 0, 0, 0], ["B", "4g", 0.3697, 0.8697, 0]], "relaxed_in": "r²SCAN", "starting_structure": "a guess, made by putting other elements into another crystal's structure, and relaxing or resizing it with learned potentials"}, "ground_state": {"method": "r²SCAN", "program": "our DFT code", "energy_above_hull_meV_per_atom": 0, "magnetic_order": "none"}, "notes_on_the_results": {"notes": ["Within 1.5 eV of the Fermi level the density of states, per eV and atom and averaged over about 0.1 eV, is highest (1.01) at −1.05 eV. Within 1.5 eV of the Fermi level it is lowest (0.16) at +0.60 eV."]}, "run_times": {"this_property": ["Our DFT code, r²SCAN single point with density of states (20 atoms, 192 k-points, 1,472-point k-mesh for the density of states): 88 s on 16 vCPUs (Intel Xeon)."]}}